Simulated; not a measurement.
{"series": "Adsorption of the secondary amines on hydroxylated monoclinic ZrO₂(-111), with 4.5 bridging OH per nm²", "what_changes": "the alkyl groups", "about": "These values are gathered from the members' own records, and the series may have further members that aren't given here. A pair of members is compared in the methods that have both. The methods disagree on it if two put it in opposite orders, each by more than any stated margin, and it's otherwise too close to tell if one is within that margin. Signs are counted likewise. A percentage is null where the mean size is within the margin. Agreement between methods doesn't show that they're right.", "quantities": [{"quantity": "adsorption energy, in eV", "methods_and_checks": ["Plane-wave PAW DFT, with one adsorbate in a periodic slab's cell. A learned potential proposed the poses, r²SCAN+rVV10 relaxed the best, and the other functionals took its lowest structure, which they relaxed again on metals and left as it was elsewhere, so another form may be lower in them. Each value is for the lowest structure found in which the adsorbate stays whole, counted from the clean slab and the free adsorbate, and is negative for binding. A member that reacted in every start, or in effect in its lowest structure, is missing. Reactions weren't searched for and no barrier was calculated, so a member with no remark on a lower product may be only metastable too. Members can also differ in their cell, as each one's coverage shows, and unlike surfaces in their slab's thickness and in how fully they're ended."], "members": [{"member": "HNMe2", "note": "0.8 per nm²; N bonded to the surface's Zr at 2.46 Å; its class is unchecked against measurements", "r²SCAN+rVV10": -1.37, "rev-vdW-DF2": -1.22, "RPBE-D3": -1.24, "HSE06-D3": -1.4, "ωB97M-V": -1.44}, {"member": "HNEtMe", "note": "0.8 per nm²; N bonded to the surface's Zr at 2.45 Å; its class is unchecked against measurements", "r²SCAN+rVV10": -1.36, "rev-vdW-DF2": -1.2, "RPBE-D3": -1.23, "HSE06-D3": -1.4, "ωB97M-V": -1.44}, {"member": "HNEt2", "note": "0.8 per nm²; N bonded to the surface's Zr at 2.47 Å; its class is unchecked against measurements", "r²SCAN+rVV10": -1.35, "rev-vdW-DF2": -1.17, "RPBE-D3": -1.22, "HSE06-D3": -1.4, "ωB97M-V": -1.45}], "agreement": {"margin": 0.05, "all methods": {"on_each_member's_sign": {"agree": 3, "disagree": 0}, "on_each_pair's_order": {"agree": 0, "disagree": 0, "too_close_to_tell": 3}}, "rev-vdW-DF2 against r²SCAN+rVV10": {"on_each_member's_sign": {"agree": 3, "disagree": 0}, "on_each_pair's_order": {"agree": 0, "disagree": 0, "too_close_to_tell": 3}, "mean_difference": 0.163, "mean_absolute_difference_as_percent_of_the_mean_size": 12.0, "mean_absolute_difference_in_changes_between_members_as_percent_of_their_mean_size": null}, "RPBE-D3 against r²SCAN+rVV10": {"on_each_member's_sign": {"agree": 3, "disagree": 0}, "on_each_pair's_order": {"agree": 0, "disagree": 0, "too_close_to_tell": 3}, "mean_difference": 0.13, "mean_absolute_difference_as_percent_of_the_mean_size": 9.6, "mean_absolute_difference_in_changes_between_members_as_percent_of_their_mean_size": null}, "HSE06-D3 against r²SCAN+rVV10": {"on_each_member's_sign": {"agree": 3, "disagree": 0}, "on_each_pair's_order": {"agree": 0, "disagree": 0, "too_close_to_tell": 3}, "mean_difference": -0.04, "mean_absolute_difference_as_percent_of_the_mean_size": 2.9, "mean_absolute_difference_in_changes_between_members_as_percent_of_their_mean_size": null}, "ωB97M-V against r²SCAN+rVV10": {"on_each_member's_sign": {"agree": 3, "disagree": 0}, "on_each_pair's_order": {"agree": 0, "disagree": 0, "too_close_to_tell": 3}, "mean_difference": -0.0833, "mean_absolute_difference_as_percent_of_the_mean_size": 6.1, "mean_absolute_difference_in_changes_between_members_as_percent_of_their_mean_size": null}}}]}